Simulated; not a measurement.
{"formula": "Ti3Mn2Si3", "space_group": "Cmcm", "property": "orbital make-up of the electronic states", "method": {"name": "r²SCAN, with Löwdin's projections of the states", "program": "our DFT code", "known_error": "In our tests on 61 crystals, our DFT code and VASP agreed within 0.05 eV on a centre and 1 point on a share nine times in ten, but another choice of orbitals often changes a share by 10 to 60% of itself, and typically moves a centre by 0.1 eV, or by 0.3 for an early metal's d and 0.7 for a metal's p."}, "notes": ["Our DFT code projects the states on free atoms' orbitals, made orthogonal by Löwdin's method, and our own script averages over energy, so counts and shares are approximate.", "A shell's centre is the mean energy of the middle 80% of its filled states, over all its element's atoms, and its marks are the means around their 10% and 90% points. Its count includes its share of the bonds, so a formally empty shell has one too.", "Energies are from the Fermi level, and states are counted down to −12 eV, or −17 for Ti 3d and Si 3p. A shell may have gaps between its marks, so its centre is a mean and needn't be a level. Weight in a distant band can pull a mark far out, and the centre too.", "Densities of states are of both spins, and are converged to about 5%, except beside narrow peaks and in dips. Those at the Fermi level are averaged over about 0.1 eV, so beside a steep edge they take in its tail.", "The rest of the states lies in shells that aren't named, such as most elements' outer s, or in no orbital, as between the atoms. Most metals' empty p shells aren't projected on, so their neighbours' counts and shares take in part of that weight.", "The remaining notes are on the crystal's structure and ground state.", "r²SCAN can give a metal moments that are too large, or that the real one lacks, and can choose the wrong order."], "structure": {"cell": {"a": 3.61, "b": 10.262, "c": 12.442}, "sites": [["Ti", "4c", 0, 0.1496, 0.25], ["Ti", "8f", 0, 0.4317, 0.1154], ["Mn", "8f", 0, 0.2716, 0.5841], ["Si", "4c", 0, 0.8501, 0.25], ["Si", "8f", 0, 0.0985, 0.0441]], "relaxed_in": "r²SCAN", "starting_structure": "a guess, made by putting other elements into a known structure and scaling its cell"}, "values": {"filled_shells": {"Ti 3d": {"electrons_per_atom": 3.0, "centre_eV": -1.82, "lower_mark_eV": -5.1, "upper_mark_eV": -0.4}, "Mn 3d": {"electrons_per_atom": 5.9, "centre_eV": -2.41, "lower_mark_eV": -4.4, "upper_mark_eV": -0.7}, "Si 3p": {"electrons_per_atom": 3.2, "centre_eV": -3.6, "lower_mark_eV": -6.4, "upper_mark_eV": -1.5}}, "states_at_the_fermi_level_per_eV_per_atom": 0.69, "mean_states_per_eV_per_atom_in_ranges_from_the_fermi_level": {"−1.5 to 0 eV": 0.77, "−0.3 to 0 eV": 0.55, "0 to 0.3 eV": 0.66, "0 to 1.5 eV": 0.75}, "shares_at_the_fermi_level_percent": {"Ti 3d": 54, "Mn 3d": 32, "Si 3p": 8, "the rest": 7}, "states_at_the_fermi_level_per_eV_per_atom_of_its_element": {"Ti 3d": 0.99, "Mn 3d": 0.88, "Si 3p": 0.14}}, "ground_state": {"method": "r²SCAN", "program": "our DFT code", "energy_above_hull_meV_per_atom": 86, "magnetic_order": "antiferromagnetic"}, "notes_on_the_results": {"notes": ["Within 1.5 eV of the Fermi level the density of states, per eV and atom and averaged over about 0.1 eV, is highest (1.29) at −1.20 eV. Within 1.5 eV of the Fermi level it is lowest (0.47) at −0.25 eV."]}, "run_times": {"this_property": ["Our DFT code, r²SCAN single point with density of states (32 atoms, 120 k-points, 756-point k-mesh for the density of states, spin-polarised): 6.4 min on 16 vCPUs (Intel Xeon)."]}}